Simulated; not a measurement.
{"series": "Adsorption of the radicals CH3, NH2, OH and F on bare β-Ga₂O₃(010)", "what_changes": "the element", "about": "These values are gathered from the members' own records, and the series may have further members that aren't given here. A pair of members is compared in the methods that have both. The methods disagree on it if two put it in opposite orders, each by more than any stated margin, and it's otherwise too close to tell if one is within that margin. Signs are counted likewise. A percentage is null where the mean size is within the margin. Agreement between methods doesn't show that they're right.", "quantities": [{"quantity": "adsorption energy, in eV", "methods_and_checks": ["Plane-wave PAW DFT, with one adsorbate in a periodic slab's cell. A learned potential proposed the poses, r²SCAN+rVV10 relaxed the best, and the other functionals took its lowest structure, which they relaxed again on metals and left as it was elsewhere, so another form may be lower in them. Each value is for the lowest structure found in which the adsorbate stays whole, counted from the clean slab and the free adsorbate, and is negative for binding. A member that reacted in every start, or in effect in its lowest structure, is missing. Reactions weren't searched for and no barrier was calculated, so a member with no remark on a lower product may be only metastable too. Members can also differ in their cell, as each one's coverage shows, and unlike surfaces in their slab's thickness and in how fully they're ended."], "members": [{"member": "NH2", "note": "0.7 per nm²; N bonded to the surface's Ga at 1.98 Å; counted from a metastable form of the clean slab; on a denser k-mesh than usual; this state may have a partly filled band, so its energy may depend more than usual on the coverage; its class is unchecked against measurements; its own record has a doubt", "r²SCAN+rVV10": -3.02, "rev-vdW-DF2": -3.15, "RPBE-D3": -2.91}, {"member": "OH", "note": "0.7 per nm²; O bonded to the surface's Ga at 1.93 Å; counted from a metastable form of the clean slab; on a denser k-mesh than usual; this state may have a partly filled band, so its energy may depend more than usual on the coverage; its class is unchecked against measurements; its own record has a doubt", "r²SCAN+rVV10": -3.3, "rev-vdW-DF2": -3.41, "RPBE-D3": -3.13}, {"member": "F", "note": "0.7 per nm²; F bonded to the surface's Ga at 1.93 Å; counted from a metastable form of the clean slab; on a denser k-mesh than usual; this state may have a partly filled band, so its energy may depend more than usual on the coverage; its class is unchecked against measurements; its own record has a doubt", "r²SCAN+rVV10": -4.02, "rev-vdW-DF2": -4.15, "RPBE-D3": -3.82}], "agreement": {"margin": 0.05, "all methods": {"on_each_member's_sign": {"agree": 3, "disagree": 0}, "on_each_pair's_order": {"agree": 3, "disagree": 0}}, "rev-vdW-DF2 against r²SCAN+rVV10": {"on_each_member's_sign": {"agree": 3, "disagree": 0}, "on_each_pair's_order": {"agree": 3, "disagree": 0}, "mean_difference": -0.123, "mean_absolute_difference_as_percent_of_the_mean_size": 3.6, "mean_absolute_difference_in_changes_between_members_as_percent_of_their_mean_size": 2.0}, "RPBE-D3 against r²SCAN+rVV10": {"on_each_member's_sign": {"agree": 3, "disagree": 0}, "on_each_pair's_order": {"agree": 3, "disagree": 0}, "mean_difference": 0.16, "mean_absolute_difference_as_percent_of_the_mean_size": 4.6, "mean_absolute_difference_in_changes_between_members_as_percent_of_their_mean_size": 9.0}}}]}